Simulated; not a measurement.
{"property": "how strain changes a point defect's energies", "host": "wurtzite GaN", "formula": "GaN", "defect": "Fe on a site of Ga paired with an interstitial H", "symbol": "Fe_Ga–H_i", "method": "Plane-wave PAW DFT, in a supercell of 300 sites with one k-point at Γ, Gaussian smearing of 0.01 eV and no symmetry, at 0 K and without vibrations, dispersion or spin–orbit coupling. Each charge starts from its own lowest site, structure and spin, which a search of many sites, rebonded shapes and random moves had found in r²SCAN and HSE06, without strain and with an older build. HSE06 relaxed the atoms to 0.005 eV/Å without strain, and to 0.01 at each strain of the series. DD-r²SCAN and r²SCAN each moved the atoms again, without strain. Each method has its own lattice and elastic constants, and its cutoff's middle is 510 eV in HSE06, 570 eV in DD-r²SCAN and 570 eV in r²SCAN. DD-r²SCAN is a dielectric-dependent global hybrid on r²SCAN, whose 18.4% of exact exchange is the inverse of r²SCAN's optical permittivity. G₀W₀ gives only the slope of the host's gap, on r²SCAN's orbitals and lattice and among 6×6×2 k-points, and warned that its gap or screening isn't converged. Each relaxed cell was searched for lower electronic states, with an open shell's net spin held. A strained one starts from the unstrained structure and magnetic order, so another form may come lower under strain. Dipoles come from the stress less the perfect supercell's, averaged over the defect's own symmetry. Charged formation energies have Kumagai and Oba's correction, with r²SCAN's static permittivity and its slope in the strain. Their dipoles take the band edge's own slope, in place of the program's estimated offset.", "known_error": "Against measurements, and as a share of their mean size, HSE06 missed the volumes of 12 dopants in Si, Ge, GaAs and diamond by 20% on average, the pressure shifts of 16 levels in Si, Ge, GaAs and InP by 19%, and the traceless dipoles of 6 defects in Si and diamond by 26%, with every clear sign right. Most of those levels' shifts are largely the band's own. No other host was checked, and so no oxide or nitride.", "definitions": "Strain and stress are positive in tension. The conventional cell's a lies along x and its b in the plane of x and y, and tensors are listed as xx, yy, zz, yz, xz and xy. The elastic dipole is minus the formation energy's slope in the strain, with the atoms' chemical potentials fixed. The relaxation volume is that energy's slope in the pressure, where 1 Å³ is 6.24 meV/GPa. It's the crystal's change of volume at a fixed number of sites. An atom's listed neighbours are only its nearest, and may leave out bonds that are over about a tenth longer. A charged defect's values depend on where its electrons go, and have the Fermi level tied to the valence band's top unless they name the conduction band. Where a strain splits either edge, dipoles and slopes take its mean, while the series takes the highest valence state and the lowest conduction one. Under biaxial strain the crystal is a film on the named plane with a free face, and under uniaxial stress a bar along the named direction with free sides, both by linear elasticity. Slopes are for the printed orientation under each equivalent plane or direction. The series takes at each sign the one that lowers the energy most, as if the defect could turn. Each charge is oriented and turned by itself, so the difference of two charges' printed slopes needn't be a level's. The values hold only for the printed form and its copies under the host's symmetry. Any form on an unlike site or along an unlike bond (basal instead of along c, or the reverse) wasn't strained, though it can lie close in energy and have slopes of the other sign.", "notes": [], "host_crystal": {"space_group": "P6_3mc", "a_b_c_Å": {"HSE06": [3.185, 3.185, 5.178], "DD-r²SCAN": [3.171, 3.171, 5.157], "r²SCAN": [3.184, 3.184, 5.184]}, "volume_per_atom_Å3": {"HSE06": 11.37, "DD-r²SCAN": 11.23, "r²SCAN": 11.38}, "bulk_modulus_GPa": {"HSE06": 199, "DD-r²SCAN": 209, "r²SCAN": 196}, "elastic_constants_in_HSE06_GPa": {"C11": 368, "C12": 134, "C13": 96, "C33": 402, "C44": 101, "C66": 117}, "band_gap_eV": {"HSE06": 3.22, "DD-r²SCAN": 3.81, "r²SCAN": 2.37}, "gap_under_pressure_meV_per_GPa": {"HSE06": 38.6, "DD-r²SCAN": 37.6, "r²SCAN": 35.7, "G₀W₀": 46.2}, "dipole_to_add_per_unit_charge_for_the_conduction_band_in_HSE06_eV": [5.9, 5.9, 11.2, 0.0, 0.0, 0.0]}, "states": [{"charge": 1, "net_spin_μB": 5, "structure_in_HSE06": {"point_group_within_0.04_Å": "3m", "in_words": "One Fe lies between the sites, with 3 N at 1.91 Å, 1 H at 2.04 Å, 1 N at 2.21 Å and 3 Ga at 2.65 Å. One H lies between the sites, with 1 N at 1.01 Å. A site of Ga, which in the perfect crystal has 4 neighbours at a mean 1.95 Å, is empty, with 3 N at 2.02 Å and 1 N at 2.17 Å from its middle. The largest moments, in μB, are 3.92 on Fe, 0.19 on N, 0.19 on N and 0.19 on N.", "nearest_atoms_Å": ["Fe 0.00 0.00 -0.97", "H 0.00 0.00 1.07", "N 0.00 0.00 2.08", "N 1.64 -0.95 -0.77", "N 0.00 1.90 -0.77", "N -1.64 -0.95 -0.77", "N 0.00 0.00 -3.18", "Ga 1.70 -0.98 -2.76", "Ga 0.00 1.97 -2.76", "Ga -1.70 -0.98 -2.76"]}, "Bader_charges_and_volumes_in_HSE06": "Fe +1.52 e and 9.3 Å³; H +0.29 e and 2.9 Å³; the perfect host's Ga +1.69 e and 9.1 Å³; the perfect host's N -1.69 e and 13.7 Å³", "elastic_dipole_eV": {"HSE06": [9.8, 9.8, 7.1, 0.0, 0.0, 0.0], "DD-r²SCAN": [10.5, 10.5, 7.1, 0.0, 0.0, 0.0], "r²SCAN": [10.0, 10.0, 6.6, 0.0, 0.0, 0.0]}, "relaxation_volume_Å3": {"HSE06": 7.2, "DD-r²SCAN": 7.2, "r²SCAN": 7.2}, "relaxation_volume_with_the_Fermi_level_at_the_conduction_band_Å3": {"HSE06": 13.4, "DD-r²SCAN": 13.2, "r²SCAN": 12.9}, "slopes_of_the_formation_energy": {"meV_per_%_of_biaxial_strain": {"(0 0 1)": {"HSE06": -163, "DD-r²SCAN": -175, "r²SCAN": -168}}, "meV_per_%_of_strain_under_uniaxial_stress": {"[1 0 0], [1 1 0], [0 1 0]": {"HSE06": -55, "DD-r²SCAN": -59, "r²SCAN": -57}}}}, {"charge": 0, "net_spin_μB": 4, "structure_in_HSE06": {"point_group_within_0.04_Å": "m", "in_words": "One Fe has 1 H at 1.87 Å, 3 N at 1.93 to 1.94 Å and 2 Ga at 2.75 Å, and lies 0.64 Å from a site of Ga, which in the perfect crystal has 4 neighbours at a mean 1.95 Å. One H lies between the sites, with 1 N at 1.02 Å. The host's other largest moves are N by 0.30 Å. The largest moments, in μB, are 3.49 on Fe, 0.10 on N, 0.10 on N and 0.10 on N.", "nearest_atoms_Å": ["Fe -0.76 0.44 0.32", "H 0.76 -0.44 -0.31", "N 1.60 -0.92 -0.63", "N -0.25 2.08 -0.56", "N -1.93 -0.82 -0.56", "N -0.26 0.15 2.17", "Ga -1.86 2.95 0.11", "Ga -3.49 0.14 0.11"]}, "Bader_charges_and_volumes_in_HSE06": "Fe +1.17 e and 10.9 Å³; H +0.30 e and 2.6 Å³", "elastic_dipole_eV": {"HSE06": [11.1, 9.1, 8.4, 1.0, -1.8, -1.7], "DD-r²SCAN": [11.4, 9.5, 8.8, 1.0, -1.8, -1.7], "r²SCAN": [10.4, 8.4, 7.9, 1.1, -1.9, -1.8]}, "relaxation_volume_Å3": {"HSE06": 7.7, "DD-r²SCAN": 7.6, "r²SCAN": 7.3}, "slopes_of_the_formation_energy": {"meV_per_%_of_biaxial_strain": {"(0 0 1)": {"HSE06": -162, "DD-r²SCAN": -167, "r²SCAN": -151}}, "meV_per_%_of_strain_under_uniaxial_stress": {"[1 0 0], [0 1 0]": {"HSE06": -68, "DD-r²SCAN": -69, "r²SCAN": -65}, "[1 1 0]": {"HSE06": -29, "DD-r²SCAN": -31, "r²SCAN": -24}}}}], "levels": [{"transition": "(+1/0)", "above_the_valence_band_eV": {"HSE06": 1.4, "DD-r²SCAN": 1.68, "r²SCAN": 1.03}, "growth_of_its_distance_from_the_valence_band_meV_per_GPa": {"HSE06": 3, "DD-r²SCAN": 3, "r²SCAN": 0}, "growth_of_its_distance_from_the_conduction_band_meV_per_GPa": {"HSE06": 36, "DD-r²SCAN": 35, "r²SCAN": 35}}], "agreement_of_the_methods": "Each of the defect's volumes and slopes has 3 methods. Of the 9 that aren't close to zero, they agree on every sign, and their range is a median 6% of the largest size.", "series_in_HSE06": {"hydrostatic_pressure": {"volume_change_%": [-1.5, 0.0, 1.5], "pressure_GPa": [3.09, 0.0, -2.88], "band_gap_eV": [3.341, 3.225, 3.11], "charge_+1": {"change_in_formation_energy_meV": [134, 0, -132], "the_same_at_the_conduction_band_meV": [250, 0, -247], "mean_distance_from_Fe_to_its_3_nearest_N_Å": [1.901, 1.909, 1.917], "mean_distance_from_H_to_its_1_nearest_N_Å": [1.009, 1.01, 1.011]}, "charge_0": {"change_in_formation_energy_meV": [144, 0, -142], "mean_distance_from_Fe_to_its_1_nearest_H_Å": [1.854, 1.871, 1.889], "mean_distance_from_H_to_its_1_nearest_N_Å": [1.015, 1.016, 1.017]}, "(+1/0)_above_the_valence_band_eV": [1.405, 1.396, 1.386]}, "biaxial_strain_on_(0 0 1)": {"strain_%": [-2.0, -1.0, 0.0, 1.0, 2.0], "stress_GPa": [-9.77, -4.71, 0.0, 4.37, 8.4], "volume_change_per_unit_strain": 1.52, "band_gap_eV": [3.321, 3.282, 3.225, 3.094, 2.944], "rise_of_the_valence_top_beyond_its_mean_slope_meV": [15, 4, 0, 62, 137], "charge_+1": {"change_in_formation_energy_meV": [350, 169, 0, -99, -181], "the_same_at_the_conduction_band_meV": [446, 226, 0, -230, -462], "mean_distance_from_Fe_to_its_3_nearest_N_Å": [1.88, 1.895, 1.909, 1.924, 1.939], "mean_distance_from_H_to_its_1_nearest_N_Å": [1.009, 1.01, 1.01, 1.01, 1.011]}, "charge_0": {"change_in_formation_energy_meV": [302, 157, 0, -166, -339], "mean_distance_from_Fe_to_its_1_nearest_H_Å": [1.83, 1.849, 1.871, 1.896, 1.925], "mean_distance_from_H_to_its_1_nearest_N_Å": [1.013, 1.015, 1.016, 1.017, 1.018]}, "(+1/0)_above_the_valence_band_eV": [1.347, 1.383, 1.396, 1.329, 1.238]}, "uniaxial_stress_along_[1 0 0]_unless_another_is_named": {"strain_%": [-1.0, 0.0, 1.0], "stress_GPa": [-3.15, 0.0, 3.02], "volume_change_per_unit_strain": 0.52, "band_gap_eV": [3.206, 3.225, 3.166], "rise_of_the_valence_top_beyond_its_mean_slope_meV": [39, 0, 36], "charge_+1": {"change_in_formation_energy_meV": [93, 0, -21], "the_same_at_the_conduction_band_meV": [74, 0, -80], "mean_distance_from_Fe_to_its_3_nearest_N_Å": [1.904, 1.909, 1.914], "mean_distance_from_H_to_its_1_nearest_N_Å": [1.01, 1.01, 1.01]}, "charge_0": {"direction": ["[1 1 0]", null, "[1 0 0]"], "change_in_formation_energy_meV": [28, 0, -71], "mean_distance_from_Fe_to_its_1_nearest_H_Å": [1.872, 1.871, 1.885], "mean_distance_from_H_to_its_1_nearest_N_Å": [1.016, 1.016, 1.017]}, "(+1/0)_above_the_valence_band_eV": [1.331, 1.396, 1.346]}}, "run_times": ["HSE06 relaxation and search for lower states of the perfect supercell, in the DFT code (300 atoms): 44 s on one H100.", "HSE06 relaxation and search for lower states, in the DFT code, 2 runs (301 atoms): 49 to 74 s each on one H100.", "HSE06 relaxations and searches for lower states under strain of the perfect supercell, in the DFT code, 4 runs (300 atoms): 83 to 145 s each on one H200.", "HSE06 relaxations and searches for lower states under strain, in the DFT code, 2 runs (301 atoms): 314 to 375 s each on one H100.", "DD-r²SCAN relaxation and search for lower states of the perfect supercell, in the DFT code (300 atoms): 58 s on one H200.", "DD-r²SCAN relaxation and search for lower states, in the DFT code, 2 runs (301 atoms): 66 to 76 s each on one H100.", "r²SCAN relaxation and search for lower states of the perfect supercell, in the DFT code (300 atoms): 103 s on 32 vCPUs (AMD EPYC).", "r²SCAN relaxation and search for lower states, in the DFT code, 2 runs (301 atoms): 228 to 289 s each on 32 vCPUs (AMD EPYC 9755)."]}